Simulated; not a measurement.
{"formula": "RbGdSiS4", "space_group": "Pnma", "property": "magnetic ground state among collinear orders", "method": {"name": "r²SCAN+rVV10", "program": "dft", "known_error": "On compounds whose moments are Gd's in our tests, it told rightly whether a magnet has a net moment or is an antiferromagnet in 74 of 88, and gave a net moment to 14 of the 68 antiferromagnets. Its competing phases and elements may have used any of our builds. Put on one zero, their energies agreed within 0.13 meV per atom in nine of ten, but about one magnetic run in fifty ended in another state."}, "notes": ["The moments are spins alone, and a site's is that within a sphere whose radius is about 0.4 of its atom's shortest bond.", "The gap in r²SCAN+rVV10 is typically 20 to 30% too narrow, by our tests."], "caution": "Some of these results are doubtful; see the notes after them.", "values": {"magnetic_order": "antiferromagnetic", "kind_of_order_is_decided_in_this_method": false, "net_moment_μB_per_formula_unit": 0.0, "site_moments_μB": {"Gd": [6.98, -6.98]}, "list_of_orders": [{"order": "the ground state's order (spins opposed in all of the Gd–Gd pairs at 4.30 Å, all at 5.04 Å, none at 6.58 Å and none at 8.47 Å)", "energy_meV_per_magnetic_atom": -0.5}, {"order": "spins opposed in all of the Gd–Gd pairs at 4.30 Å, all at 5.04 Å, none at 6.58 Å and half at 8.47 Å", "energy_meV_per_magnetic_atom": -0.5}, {"order": "spins opposed in all of the Gd–Gd pairs at 4.30 Å, all at 5.04 Å, none at 6.58 Å and all at 8.47 Å", "energy_meV_per_magnetic_atom": -0.5}, {"order": "spins opposed in all of the Gd–Gd pairs at 4.30 Å, none at 5.04 Å, none at 6.58 Å and half at 8.47 Å", "energy_meV_per_magnetic_atom": -0.4}, {"order": "spins opposed in half of the Gd–Gd pairs at 4.30 Å, half at 5.04 Å, all at 6.58 Å and none at 8.47 Å", "energy_meV_per_magnetic_atom": -0.4}, {"order": "parallel spins", "energy_meV_per_magnetic_atom": 0}]}, "structure": {"cell": {"a": 16.907, "b": 6.577, "c": 6.362}, "sites": [["Rb", "4c", 0.2181, 0.25, 0.0222], ["Gd", "4c", 0.4756, 0.25, 0.2073], ["Si", "4c", 0.4131, 0.25, 0.7091], ["S", "4c", 0.0332, 0.25, 0.8843], ["S", "4c", 0.3373, 0.25, 0.4483], ["S", "8d", 0.1053, 0.4983, 0.413]], "relaxed_in": "r²SCAN+rVV10", "starting_structure": "a guess, made by putting other elements into another crystal's structure, and relaxing or resizing it with learned potentials"}, "ground_state": {"method": "r²SCAN+rVV10", "program": "dft", "energy_above_hull_meV_per_atom": 8}, "notes_on_the_results": {"notes": ["By their coarse meshes of k-points, the list's energies can be several meV off.", "The lowest orders that were compared lie within 1 meV per magnetic atom of each other, so in this method the crystal would order only below about 10 K, if at all, unless other pairs of spins couple more strongly.", "The crystal lies 8 meV per atom above another structure of this formula, one from our own calculations in space group P2_1.", "The magnetic order is undecided, since the lowest states are too close to rank with confidence. One of them has a net moment of 3.5 μB per formula unit, and the values are for another. Spins are opposed in all of the Gd–Gd pairs at 4.30 Å and in all at 5.04 Å. The spins form alternating (010) layers, 3.3 Å apart. The pairs that S bridges at over 140° are Gd–S–Gd at 6.58 Å (142°), all parallel.", "This is the lowest state found from 15 collinear starts. The list's distances and energies, per Gd, are from rougher runs with fewer k-points, on the structure relaxed from parallel spins. With the full k-points, and relaxed only where that promised a gain, this state lies 0.5 meV per Gd below parallel spins. Relaxing this order promised next to no gain, so its structure is the one to which the parallel start relaxed. The list leaves out further states, from −0.4 up."]}}